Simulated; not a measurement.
{"material": "F-43m InP(110) on R-3 BaSnF₆(01-12)", "family": "junctions of semiconductors and insulators", "design": {"substrate": "BaSnF6", "film": "InP", "fit": 1}, "method": "One abrupt interface between two stoichiometric slabs in vacuum, at 0 K, with the film strained to the substrate. Indices are on the axes of each space group's standard setting. Each crystal was relaxed beforehand in r²SCAN+rVV10 in VASP. The learned potential PET-MAD ranked its faces and endings, and with D3 chose the arrangement, and but for magnetic metals and some other magnets set the film's thinning and inner displacements and each slab's far face, which DFT holds as they are. r²SCAN+rVV10 in our DFT code (PAW, 480 eV, dipole correction) relaxed up to 6 Å on each side of the interface, and the same atoms of each slab alone, for up to three pairs of endings. The values are those of the pair with the highest work of separation less the cost of its two cuts, which is the potential's less what the bare slabs gain in DFT. Band edges are those of the unstrained bulk crystals in HSE06, plus any spin–orbit shift from r²SCAN in VASP, lined up by the atoms' potentials in each slab's middle, and followed to the interface along any field there.", "check_against_measurements": {"summary": "The valence offsets were compared with published measurements on 103 pairs, whatever face was measured, and the conduction offsets on 40, many of them derived from measured gaps. They were 0.91 and 0.93 eV off (root mean square). Half of the valence offsets were within 0.38 eV, but 19 missed by over 1 eV, and the worst by 3.9 eV. Sorted afterwards, those with a face that is said to be made neutral by a partly filled plane, or with a warning of a field, did no better than predicting no change, and those with a gap of over 6 eV were about 1.2 eV off. The work and the dipole are unchecked. About a fifth of the library was added after this comparison: most of its magnets, ordered alloys and semimetals, every crystal of over 24 atoms, and those with Pr, Nd or a noble gas.", "properties": {"valence offset": {"bar": "missed, with a mean error in a change of 0.92 eV, against a bar of 0.35 and 1.76 for predicting no change", "least_change_taken_as_resolved": "0.95 eV"}, "conduction offset": {"bar": "missed, with a mean error in a change of 0.70 eV, against a bar of 0.35 and 1.42 for predicting no change", "least_change_taken_as_resolved": "0.95 eV"}}}, "known_limit": "Our DFT code often warns that a k-mesh, which is shifted off Γ, lacks the crystal's symmetry. For 107 bulk crystals with that warning, the HSE06 gaps were within 0.1 eV of VASP's. Its effect on the slabs is untested.", "warnings": ["Nothing tests how far the two crystals would react in time, or whether this interface could be grown. Other faces, endings or oxygen contents can give very different values."], "caution": "Some of these results are doubtful; see the notes after them.", "substrate": {"formula": "BaSnF6", "space_group": "R-3", "lattice_lengths_A": [7.32, 7.32, 7.318], "face": "(01-12)", "cells_in_the_ending": 1, "outer_planes_before_relaxing": "F, F at 0.9 Å, F at 1.3 Å, BaSn at 1.8 Å", "on_the_relaxed_bare_face": "each element's outermost atom lies at a depth of 0.0 Å for F, 1.6 Å for Sn and 1.9 Å for Ba", "hse06_gap_eV": 7.75, "r2scan_rvv10_gap_without_spin_orbit_coupling_eV": 6.27, "spin_orbit_coupling_included": true, "bare_ionisation_energy_eV": 11.05, "bare_electron_affinity_eV": 3.3}, "film": {"formula": "InP", "space_group": "F-43m", "lattice_lengths_A": [5.886, 5.886, 5.886], "face": "(110)", "cells_in_the_ending": 1, "outer_planes_before_relaxing": "InP, InP at 2.1 Å", "on_the_relaxed_bare_face": "each element's outermost atom lies at a depth of 0.0 Å for P and 0.7 Å for In", "note": "The lattice lengths are the unstrained crystal's, and the bare levels the strained film's.", "hse06_gap_eV": 1.38, "r2scan_rvv10_gap_without_spin_orbit_coupling_eV": 1.06, "spin_orbit_coupling_included": true, "bare_ionisation_energy_eV": 5.57, "bare_electron_affinity_eV": 4.19}, "fit": "3 cells of InP(110) on 2 of BaSnF₆(01-12), with [1-1-2] along [2-1-10], in 71.4 Å² and 162 atoms; the film is strained by +1.5% and −4.3% in the plane and +1.0% along its normal", "values": {"valence_offset_eV": 4.94, "conduction_offset_eV": -1.42, "work_of_separation_J_per_m2": 0.7, "shortest_distance_across_A": 2.09, "interface_dipole_eV": -0.53, "alignment": "straddling (type I), with the lower conduction edge in InP and the higher valence edge in InP"}, "standard_errors": {}, "definitions": {"valence_offset_eV": "The film's valence edge less the substrate's.", "conduction_offset_eV": "The film's conduction edge less the substrate's.", "work_of_separation_J_per_m2": "The energy to part the interface into two relaxed slabs, with the film still strained.", "shortest_distance_across_A": "The shortest distance between an atom of the substrate and one of the film.", "interface_dipole_eV": "How far joining raises the film's levels against the substrate's, from where a common vacuum level puts them."}, "search": ["the learned potential PET-MAD, with D3's dispersion, relaxed 32 placings, and has a work of separation of 0.74 J/m² for this one", "BaSnF₆ ends, before relaxing and in one cell of its face, in F, F at 0.9 Å, F at 1.3 Å, BaSn at 1.8 Å", "InP ends, before relaxing and in one cell of its face, in InP, InP at 2.1 Å"], "other_endings": [], "bonding": "shortest distance across 2.09 Å (In–F, the film's atom first); contacts within 1.17 times their covalent radii and 0.7 Å of both atoms' shortest: In–F 2.8 per nm² at 2.09–2.27 Å, P–Sn 1.4 per nm² at 2.59 Å, P–Ba 2.8 per nm² at 3.33 Å", "structure": {"cell_A": [[0.0, 7.32, 0.0], [-9.759, 0.0, 0.0], [0.0, 0.0, 56.0]], "symbols": "F F F Ba Sn F F F F F F Ba Sn F F F F F F Ba Sn F F F F F F Ba Sn F F F F F F Ba Sn F F F F F F Ba Sn F F F F F F Ba Sn F F F F F F Ba Sn F F F F F F Ba Sn F F F F F F Ba Sn F F F F F F Ba Sn F F F F F F Ba Sn F F F In P In P In P In P In P In P In P In P In P In P In P In P In P In P In P In P In P In P In P In P In P In P In P In P In P In P In P In P In P In P In P In P In P", "substrate_atoms": 96, "positions_from_the_learned_potential_A": [[-1.57, 6.94, 7.04], [-4.65, 1.64, 8.03], [-4.2, 5.9, 8.3], [-3.04, 3.64, 8.99], [-0.65, 7.31, 8.69], [-2.17, 1.14, 9.35], [-1.68, 5.86, 9.67], [-0.69, 3.31, 10.24], [-4.8, 0.35, 10.51], [-3.94, 5.15, 11.21], [-3.34, 2.56, 11.54], [-2.43, 7.31, 11.96], [-0.02, 3.66, 12.08], [-1.6, 4.74, 12.56], [-0.95, 2.16, 12.93], [-0.07, 6.9, 13.41], [-4.2, 4.08, 13.87], [-3.32, 1.5, 14.35], [-2.7, 6.23, 14.71], [-1.83, 3.66, 15.22], [-4.27, 0.0, 15.22], [-0.97, 1.09, 15.74], [-0.34, 5.82, 16.1], [-4.34, 3.24, 16.58], [-3.59, 0.42, 17.04], [-2.71, 5.16, 17.52], [-2.09, 2.57, 17.88], [-1.22, 0.0, 18.39], [-3.66, 3.66, 18.39], [-0.36, 4.75, 18.91], [-4.61, 2.16, 19.27], [-3.73, 6.9, 19.75], [-2.98, 4.08, 20.21], [-2.1, 1.51, 20.75], [-1.46, 6.24, 21.09], [-0.59, 3.66, 21.57], [-3.05, 7.3, 21.55], [-4.62, 1.07, 22.07], [-4.0, 5.8, 22.41], [-3.16, 3.15, 23.06], [-2.4, 0.35, 23.41], [-1.48, 5.11, 23.87], [-0.95, 2.51, 24.4], [-4.95, 7.32, 24.57], [-2.46, 3.68, 24.82], [-3.99, 4.82, 25.13], [-3.33, 2.18, 25.88], [-1.58, 4.3, 26.53], [-6.45, 6.94, 7.04], [-9.53, 1.64, 8.03], [-9.08, 5.9, 8.3], [-7.92, 3.64, 8.99], [-5.53, 7.31, 8.69], [-7.05, 1.14, 9.35], [-6.56, 5.86, 9.67], [-5.56, 3.31, 10.24], [-9.68, 0.35, 10.51], [-8.82, 5.15, 11.21], [-8.22, 2.56, 11.54], [-7.31, 7.31, 11.96], [-4.9, 3.66, 12.08], [-6.48, 4.74, 12.56], [-5.83, 2.16, 12.93], [-4.95, 6.9, 13.41], [-9.08, 4.08, 13.87], [-8.2, 1.5, 14.35], [-7.58, 6.23, 14.71], [-6.71, 3.66, 15.22], [-9.15, 0.0, 15.22], [-5.85, 1.09, 15.74], [-5.22, 5.82, 16.1], [-9.22, 3.24, 16.58], [-8.47, 0.42, 17.04], [-7.59, 5.16, 17.52], [-6.97, 2.57, 17.88], [-6.1, 0.0, 18.39], [-8.54, 3.66, 18.39], [-5.24, 4.75, 18.91], [-9.49, 2.16, 19.27], [-8.61, 6.9, 19.75], [-7.86, 4.08, 20.21], [-6.99, 1.52, 20.71], [-6.35, 6.24, 21.1], [-5.53, 3.66, 21.6], [-7.93, 0.01, 21.53], [-9.48, 1.11, 22.1], [-8.85, 5.82, 22.42], [-7.91, 3.3, 23.12], [-7.23, 0.42, 23.34], [-6.4, 5.16, 24.1], [-5.7, 2.57, 24.5], [-9.64, 7.28, 24.66], [-7.31, 3.64, 25.01], [-8.93, 4.81, 25.3], [-8.32, 2.02, 25.49], [-7.06, 7.09, 26.17], [-9.48, 3.66, 48.28], [-0.59, 1.43, 48.96], [-9.69, 0.36, 46.71], [-0.68, 5.24, 46.6], [-9.7, 4.0, 44.49], [-0.68, 1.56, 44.55], [-9.7, 0.37, 42.43], [-0.69, 5.25, 42.43], [-9.7, 4.03, 40.32], [-0.69, 1.59, 40.32], [-9.7, 0.37, 38.22], [-0.69, 5.25, 38.22], [-9.7, 4.03, 36.12], [-0.69, 1.59, 36.12], [-9.7, 0.37, 34.02], [-0.69, 5.25, 34.02], [-9.7, 4.0, 31.93], [-0.7, 1.57, 31.95], [-9.72, 0.32, 29.86], [-0.68, 5.19, 29.83], [-9.69, 3.7, 27.9], [-0.59, 1.31, 27.67], [-6.23, 6.1, 48.28], [-7.1, 3.87, 48.96], [-6.44, 2.8, 46.71], [-7.19, 0.36, 46.6], [-6.44, 6.44, 44.49], [-7.18, 4.0, 44.55], [-6.45, 2.81, 42.43], [-7.2, 0.37, 42.43], [-6.45, 6.47, 40.32], [-7.2, 4.03, 40.32], [-6.45, 2.81, 38.22], [-7.2, 0.37, 38.22], [-6.45, 6.47, 36.12], [-7.2, 4.03, 36.12], [-6.45, 2.81, 34.02], [-7.2, 0.37, 34.02], [-6.43, 6.44, 31.95], [-7.18, 4.0, 31.88], [-6.42, 2.77, 29.72], [-7.23, 0.38, 29.92], [-6.37, 6.38, 27.99], [-7.19, 4.03, 27.6], [-2.98, 1.22, 48.28], [-3.85, 6.31, 48.96], [-3.19, 5.24, 46.71], [-3.94, 2.8, 46.6], [-3.19, 1.56, 44.49], [-3.93, 6.44, 44.55], [-3.2, 5.25, 42.43], [-3.94, 2.81, 42.43], [-3.2, 1.59, 40.32], [-3.94, 6.47, 40.32], [-3.2, 5.25, 38.22], [-3.94, 2.81, 38.22], [-3.2, 1.59, 36.12], [-3.94, 6.47, 36.12], [-3.2, 5.25, 34.02], [-3.94, 2.81, 34.02], [-3.21, 1.61, 31.92], [-3.92, 6.48, 31.93], [-3.18, 5.34, 29.77], [-3.93, 2.91, 29.84], [-3.01, 1.41, 28.06], [-3.91, 6.47, 27.66]], "relaxed_positions_A": [[-1.57, 6.94, 7.04], [-4.65, 1.64, 8.03], [-4.2, 5.9, 8.3], [-3.04, 3.64, 8.99], [-0.65, 7.31, 8.69], [-2.17, 1.14, 9.35], [-1.68, 5.86, 9.67], [-0.69, 3.31, 10.24], [-4.8, 0.35, 10.51], [-3.94, 5.15, 11.21], [-3.34, 2.56, 11.54], [-2.43, 7.31, 11.96], [-0.02, 3.66, 12.08], [-1.6, 4.74, 12.56], [-0.95, 2.16, 12.93], [-0.07, 6.9, 13.41], [-4.2, 4.08, 13.87], [-3.32, 1.5, 14.35], [-2.7, 6.23, 14.71], [-1.83, 3.66, 15.22], [-4.27, 0.0, 15.22], [-0.97, 1.09, 15.74], [-0.34, 5.82, 16.1], [-4.34, 3.24, 16.58], [-3.59, 0.42, 17.04], [-2.71, 5.16, 17.52], [-2.09, 2.57, 17.88], [-1.22, 0.0, 18.39], [-3.66, 3.66, 18.39], [-0.36, 4.75, 18.91], [-4.61, 2.16, 19.27], [-3.73, 6.9, 19.75], [-2.98, 4.08, 20.21], [-2.09, 1.5, 20.73], [-1.47, 6.24, 21.06], [-0.58, 3.66, 21.63], [-3.04, 7.31, 21.55], [-4.62, 1.08, 22.04], [-4.01, 5.81, 22.39], [-3.16, 3.16, 23.02], [-2.39, 0.36, 23.39], [-1.51, 5.12, 23.83], [-0.96, 2.53, 24.34], [-4.98, 7.34, 24.57], [-2.47, 3.69, 24.8], [-4.01, 4.82, 25.09], [-3.34, 2.19, 25.83], [-1.58, 4.32, 26.48], [-6.45, 6.94, 7.04], [-9.53, 1.64, 8.03], [-9.08, 5.9, 8.3], [-7.92, 3.64, 8.99], [-5.53, 7.31, 8.69], [-7.05, 1.14, 9.35], [-6.56, 5.86, 9.67], [-5.56, 3.31, 10.24], [-9.68, 0.35, 10.51], [-8.82, 5.15, 11.21], [-8.22, 2.56, 11.54], [-7.31, 7.31, 11.96], [-4.9, 3.66, 12.08], [-6.48, 4.74, 12.56], [-5.83, 2.16, 12.93], [-4.95, 6.9, 13.41], [-9.08, 4.08, 13.87], [-8.2, 1.5, 14.35], [-7.58, 6.23, 14.71], [-6.71, 3.66, 15.22], [-9.15, 0.0, 15.22], [-5.85, 1.09, 15.74], [-5.22, 5.82, 16.1], [-9.22, 3.24, 16.58], [-8.47, 0.42, 17.04], [-7.59, 5.16, 17.52], [-6.97, 2.57, 17.88], [-6.1, 0.0, 18.39], [-8.54, 3.66, 18.39], [-5.24, 4.75, 18.91], [-9.49, 2.16, 19.27], [-8.61, 6.9, 19.75], [-7.86, 4.08, 20.21], [-6.99, 1.52, 20.68], [-6.36, 6.25, 21.06], [-5.54, 3.66, 21.66], [-7.93, 0.02, 21.53], [-9.49, 1.11, 22.08], [-8.86, 5.83, 22.4], [-7.91, 3.31, 23.1], [-7.24, 0.43, 23.32], [-6.4, 5.17, 24.05], [-5.71, 2.59, 24.42], [-9.65, 7.28, 24.67], [-7.32, 3.66, 25.0], [-8.95, 4.81, 25.21], [-8.3, 2.01, 25.41], [-7.09, 7.07, 26.12], [-9.49, 3.67, 48.27], [-0.6, 1.43, 48.95], [-9.7, 0.37, 46.7], [-0.69, 5.25, 46.59], [-9.7, 4.01, 44.48], [-0.68, 1.57, 44.54], [-9.71, 0.38, 42.42], [-0.69, 5.26, 42.42], [-9.71, 4.04, 40.31], [-0.69, 1.6, 40.31], [-9.71, 0.38, 38.21], [-0.69, 5.26, 38.21], [-9.71, 4.04, 36.11], [-0.69, 1.6, 36.11], [-9.71, 0.38, 34.01], [-0.69, 5.26, 34.01], [-9.71, 4.01, 31.93], [-0.71, 1.58, 31.92], [-9.73, 0.33, 29.83], [-0.68, 5.21, 29.81], [-9.69, 3.71, 27.9], [-0.58, 1.33, 27.62], [-6.23, 6.11, 48.27], [-7.1, 3.87, 48.95], [-6.44, 2.81, 46.7], [-7.19, 0.37, 46.59], [-6.45, 6.45, 44.48], [-7.19, 4.01, 44.54], [-6.45, 2.82, 42.42], [-7.2, 0.38, 42.42], [-6.45, 6.48, 40.31], [-7.2, 4.04, 40.31], [-6.45, 2.82, 38.21], [-7.2, 0.38, 38.21], [-6.45, 6.48, 36.11], [-7.2, 4.04, 36.11], [-6.45, 2.82, 34.01], [-7.2, 0.38, 34.01], [-6.43, 6.44, 31.95], [-7.19, 4.01, 31.84], [-6.42, 2.76, 29.71], [-7.23, 0.38, 29.89], [-6.36, 6.38, 27.96], [-7.18, 4.02, 27.56], [-2.98, 1.23, 48.27], [-3.85, 6.31, 48.95], [-3.19, 5.25, 46.7], [-3.94, 2.81, 46.59], [-3.2, 1.57, 44.48], [-3.93, 6.45, 44.54], [-3.2, 5.26, 42.42], [-3.95, 2.82, 42.42], [-3.2, 1.6, 40.31], [-3.95, 6.48, 40.31], [-3.2, 5.26, 38.21], [-3.95, 2.82, 38.21], [-3.2, 1.6, 36.11], [-3.95, 6.48, 36.11], [-3.2, 5.26, 34.01], [-3.95, 2.82, 34.01], [-3.22, 1.61, 31.91], [-3.92, 6.49, 31.91], [-3.19, 5.35, 29.74], [-3.94, 2.91, 29.83], [-3.01, 1.4, 28.06], [-3.89, 6.46, 27.59]], "largest_force_eV_per_A": 0.017}, "notes_on_the_results": {"warnings": ["The joined cell has rearranged, moving an atom of F in BaSnF₆ by 3.1 Å, and another search could end elsewhere.", "The crystals have begun to react or mix, and the values include that. These atoms have lost at least half of their shortest bonds to their own crystal, and are bonded to the other: 1 F of BaSnF₆ (from Sn to In)."]}, "run_times": ["structure search with the learned potential PET-MAD and D3 (162 atoms): 530 s on 16 vCPUs (AMD EPYC).", "r²SCAN+rVV10 potentials and edges of a bulk crystal in our DFT code, 2 runs (2 to 8 atoms): 6 to 13 s each on 16 vCPUs (AMD EPYC, Intel Xeon).", "HSE06 band edges of a bulk crystal in our DFT code, 2 runs (2 to 8 atoms): 8 to 19 s each on 16 vCPUs (AMD EPYC, Intel Xeon).", "r²SCAN+rVV10 relaxation of a slab in our DFT code, 3 runs (66 to 162 atoms): 38 to 427 s each on 16 vCPUs (AMD EPYC).", "r²SCAN+rVV10 single point of a slab in our DFT code, 3 runs (66 to 162 atoms): 27 to 174 s each on 16 vCPUs (AMD EPYC)."]}